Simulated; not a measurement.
{"formula": "Rb2LiYAt6", "space_group": "Fm-3m", "property": "electric field gradients and quadrupole couplings", "method": {"name": "r²SCAN+rVV10", "program": "dft", "known_error": "In our tests on 74 crystals, 83 quadrupole couplings of various elements lay typically 10% from the measured ones, and within 25% four times in five, though small ones can be far off."}, "notes": ["The gradients are for atoms at rest. Vzz is the tensor's principal value of largest size.", "Spin–orbit coupling is left out, which can move the gradients at and beside At. In our tests it moved some heavy elements' by next to nothing, and Bi's in Bi₂Se₃ by over half.", "We haven't compared a gradient at At with measurement, so the known error doesn't cover it.", "The remaining notes are on the crystal's structure and ground state.", "Nearly all the compounds of At from which the hull is built are copies of like elements' compounds, so a missing competing phase is likelier than usual.", "Spin–orbit coupling, left out unless a result names it, is strong in At. In our r²SCAN tests it raised four astatides' formation energies by 0.2 eV per At atom, lowered KAtF₄'s by as much, and narrowed the astatides' gaps by up to 0.9 eV.", "The gap in r²SCAN+rVV10 is typically 20 to 30% too narrow, by our tests.", "With spin–orbit coupling a gap in r²SCAN+rVV10 is usually too narrow, so it needn't be nearer the real one than the gap without."], "values": {"sites": {"Rb": {"Vzz_1e21_V_per_m2": 0.0}, "Li": {"Vzz_1e21_V_per_m2": 0.0}, "Y": {"Vzz_1e21_V_per_m2": 0.0}, "At": {"Vzz_1e21_V_per_m2": 35.1, "asymmetry": 0.0, "Vzz_axis": "along ⟨100⟩ (along its bonds to Li and Y)"}}}, "structure": {"cell": {"a": 12.141}, "sites": [["Rb", "8c", 0.25, 0.25, 0.25], ["Li", "4a", 0, 0, 0], ["Y", "4b", 0.5, 0.5, 0.5], ["At", "24e", 0.2464, 0, 0]], "relaxed_in": "r²SCAN+rVV10", "starting_structure": "a guess, made by putting other elements into another crystal's structure, with its cell estimated from like compounds, by learned potentials and a fit to DFT's volumes"}, "ground_state": {"method": "r²SCAN+rVV10", "program": "dft", "energy_above_hull_meV_per_atom": 42, "magnetic_order": "none"}, "notes_on_the_results": {"notes": ["Among the atoms of At, Vzz lies along 3 different directions.", "By Löwdin's projections, At's p orbital along the axis of Vzz holds 1.74 electrons, and the two across it 1.88 each on average. These counts move charge from anions to cations, so they compare only between sites with like neighbours, and to about 0.03 electron. In our tests an imbalance of under 0.2 electron followed the gradient poorly."]}, "run_times": {"this_property": ["r²SCAN+rVV10 single point with electric field gradients (10 atoms, 5×5×5 k-mesh): 21 s on 4 vCPUs (Intel Xeon).", "r²SCAN+rVV10 single point (10 atoms, 5×5×5 k-mesh): 30 s on 4 vCPUs (Intel Xeon).", "Together these used 3.4 vCPU-minutes."]}}